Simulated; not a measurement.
{"formula": "TlLa7Cl12", "space_group": "R-3", "property": "orbital make-up of the electronic states", "method": {"name": "r²SCAN+rVV10, with Löwdin's projections of the states", "program": "our DFT code", "known_error": "In our tests on 61 crystals, our DFT code and VASP agreed within 0.05 eV on a centre and 1 point on a share nine times in ten, but another choice of orbitals often changes a share by 10 to 60% of itself, and typically moves a centre by 0.1 eV, or by 0.3 for an early metal's d and 0.7 for a metal's p."}, "notes": ["Our DFT code projects the states on free atoms' orbitals, made orthogonal by Löwdin's method, and our own script averages over energy, so counts and shares are approximate.", "A shell's centre is the mean energy of the middle 80% of its filled states, over all its element's atoms, and its marks are the means around their 10% and 90% points. Its count includes its share of the bonds, so a formally empty shell has one too.", "Energies are from the valence-band top, and states are counted down to −12 eV, or −17 for La 5d, Tl 6s, Tl 6p and Cl 3p. A shell may have gaps between its marks, so its centre is a mean and needn't be a level. Weight in a distant band can pull a mark far out, and the centre too.", "The shares of the highest filled and the lowest empty state are means over any states that are degenerate with them. Those within 0.3 eV can differ, since a flatter band nearby can outweigh that state.", "The rest of the states lies in shells that aren't named, such as most elements' outer s, or in no orbital, as between the atoms. Most metals' empty p shells aren't projected on, so their neighbours' counts and shares take in part of that weight.", "The d shell of La is wide enough to take in part of the neighbours' states, so its weight in the filled states can be too high.", "The f shell of La is empty in the free atom, so its count is mixed in from other states, and its weight in the filled states depends much on the projection.", "r²SCAN puts the empty f levels of La too low, so their share of the lowest empty states can be too high.", "These states are calculated without spin–orbit coupling, which would split Tl 6p.", "The remaining notes are on the crystal's structure and ground state.", "r²SCAN+rVV10 can choose the wrong magnetic order, or give one to a crystal that really has none."], "caution": "The crystal's structure or ground state is in some doubt; see the notes after the results.", "structure": {"cell": {"a": 15.507, "c": 8.914}, "sites": [["La", "3a", 0, 0, 0], ["La", "18f", 0.0347, 0.1727, 0.2907], ["Tl", "3b", 0, 0, 0.5], ["Cl", "18f", 0.0417, 0.5779, 0.1639], ["Cl", "18f", 0.0392, 0.1907, 0.859]], "relaxed_in": "r²SCAN+rVV10", "starting_structure": "a guess, made by putting other elements into a known structure and scaling its cell"}, "values": {"filled_shells": {"La 5d": {"electrons_per_atom": 1.7, "centre_eV": -3.61, "lower_mark_eV": -6.8, "upper_mark_eV": -0.7}, "La 4f": {"electrons_per_atom": 0.2, "centre_eV": -3.25, "lower_mark_eV": -6.3, "upper_mark_eV": -0.4}, "Tl 6s": {"electrons_per_atom": 1.2, "centre_eV": -6.96, "lower_mark_eV": -7.4, "upper_mark_eV": -6.0}, "Tl 6p": {"electrons_per_atom": 2.2, "centre_eV": -1.37, "lower_mark_eV": -2.3, "upper_mark_eV": -1.0}, "Cl 3p": {"electrons_per_atom": 5.4, "centre_eV": -5.95, "lower_mark_eV": -6.7, "upper_mark_eV": -5.3}}, "shares_within_0.3_eV_of_the_valence_band_top_percent": {"La 5d": 68, "La 4f": 17, "Tl 6p": 5, "Cl 3p": 4, "the rest": 6}, "shares_within_0.3_eV_of_the_conduction_band_bottom_percent": {"La 5d": 79, "La 4f": 13, "Cl 3p": 3, "Tl 6p": 1, "the rest": 4}, "shares_of_the_highest_filled_state_percent": {"La 5d": 74, "La 4f": 17, "Cl 3p": 3, "the rest": 6}, "shares_of_the_lowest_empty_state_percent": {"La 5d": 87, "La 4f": 5, "Cl 3p": 2, "the rest": 5}, "other_spins_edge_below_the_valence_band_top_eV": 0.01, "other_spins_edge_above_the_conduction_band_bottom_eV": 0.02, "top_and_bottom_have_opposite_spins": false}, "ground_state": {"method": "r²SCAN+rVV10", "program": "our DFT code", "energy_above_hull_meV_per_atom": 90, "magnetic_order": "ferromagnetic", "kind_of_order_is_decided_in_this_method": false}, "notes_on_the_results": {"notes": ["The remaining notes are on the crystal's structure and ground state.", "The crystal's relaxation moved far from the starting structure.", "The magnetic order is undecided, since the lowest states are too close to rank with confidence.", "The La ions lie on a symmetry axis and, by a rough count from the net moment, may have their d level partly filled, and no run started from a Jahn–Teller distortion that alternates from ion to ion. So r²SCAN+rVV10 could have missed a gap that needs such a distortion, or an order of the orbitals or charges.", "In r²SCAN+rVV10, a gap as narrow as this crystal's is often half the real one, or less."]}, "run_times": {"this_property": ["Our DFT code, r²SCAN+rVV10 single point with density of states (20 atoms, 5×5×5 k-mesh, 8×8×8 k-mesh for the density of states, spin-polarised): 99 s on 16 vCPUs (AMD EPYC)."]}}